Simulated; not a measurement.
{"formula": "CaCu2F12", "space_group": "P-4m2", "property": "Bader charges", "method": {"name": "r²SCAN+rVV10, with Bader's analysis of the density", "program": "our DFT code", "known_error": "In our tests on over 100 crystals, our DFT code's and VASP's mean charges of an element differed by 0.01 e in the median, and by about 0.3 e at most, in perchlorates, where our DFT code's match a calculation with all the electrons."}, "notes": ["Sites are numbered by element in the order of the structure's list, and are given only where an element's atoms differ by 0.05 e or more.", "A Bader charge is not an oxidation state: in a salt it's usually smaller, and in an alloy it also counts how the atoms share the space.", "Our own script averages the atoms' charges, and gives any maximum of the density on a bond between two like atoms of a non-metal or metalloid to those atoms.", "The remaining notes are on the crystal's structure and ground state.", "In our tests on oxides and fluorides of Cu or Ag that is beyond divalent, the gap in r²SCAN+rVV10 was typically 45 to 65% narrower than HSE06's, which may itself be too wide."], "values": {"mean_charges_e": {"Ca": 1.74, "Cu": 1.9, "F": -0.46}, "charges_of_unlike_sites_e": {"F1": -0.38, "F2": -0.47, "F3": -0.48}, "mean_basin_volumes_Å3": {"Ca": 11.8, "Cu": 5.8, "F": 13.5}}, "structure": {"cell": {"a": 5.681, "c": 6.094}, "sites": [["Ca", "1a", 0, 0, 0], ["Cu", "2g", 0, 0.5, 0.2513], ["F", "2g", 0, 0.5, 0.5362], ["F", "2g", 0, 0.5, 0.9607], ["F", "8l", 0.211, 0.2721, 0.2427]], "relaxed_in": "r²SCAN+rVV10", "starting_structure": "a guess, made by putting other elements into another crystal's structure, and relaxing or resizing it with learned potentials"}, "ground_state": {"method": "r²SCAN+rVV10", "program": "our DFT code", "energy_above_hull_meV_per_atom": 150, "magnetic_order": "none"}, "notes_on_the_results": {"notes": ["The basins leave out 6% of the cell, where the density is under 0.001 electrons per bohr³."]}, "run_times": {"this_property": ["Our DFT code, r²SCAN+rVV10 single point with Bader charges (15 atoms, 192 k-points): 27 s on 4 vCPUs (AMD EPYC)."]}}